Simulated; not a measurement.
{"material": "amorphous As₃₆Ge₁₃Te₅₁", "family": "chalcogenide glasses", "design": {"Ge": 13, "As": 36, "Sb": 0, "Si": 0, "Ga": 0, "chalcogens": {"Te": 100}}, "nominal_atomic_percent": {"As": 36, "Ge": 13, "Te": 51.0}, "method": "One small cell of this glass, which a learned potential quenched from the melt. r²SCAN-D3 in the DFT code relaxed the atoms without spin, in a cell whose volume the potential had set, and HSE06 was run on the result. A gap lies between a cell's highest filled and lowest empty levels at Γ. The gap without tail states leaves about four orbitals per hundred atoms out of each band. The formation energy is from the elements' crystals, with no correction. The quench is many orders of magnitude faster than any real melt's, and the glass has no hydrogen or pores, so a deposited film may be denser or lighter. This composition may crystallise or unmix when it is really melted. In tests r²SCAN-D3 lowered the potential's resting cells by 20 to 75 meV/atom, so the potential's structures are approximate.", "check_against_measurements": "None of these values has been checked against measurements.", "atoms_in_the_cell": {"As": 28, "Ge": 10, "Te": 40}, "shows_crystalline_order": false, "formation_energy_ev_per_atom": 0.092, "r2scan_gap_ev": 0.626, "r2scan_gap_without_tail_states_ev": 1.134, "hse06_gap_ev": 0.891, "hse06_gap_without_tail_states_ev": 1.483, "relaxation": {"converged": true, "steps": 16, "energy_change_ev": -3.01, "largest_force_left_ev_per_angstrom": 0.044}, "structure_from_the_learned_potential": {"cubic_cell_side_angstrom": 13.635, "positions_angstrom": {"As": [[8.291, 12.184, 2.135], [11.401, 12.617, 13.404], [8.001, 2.798, 4.693], [8.916, 4.428, 6.366], [4.049, 2.436, 9.092], [12.49, 0.609, 10.806], [0.719, 2.642, 5.222], [6.599, 4.541, 3.501], [2.341, 0.611, 9.258], [3.936, 4.219, 5.246], [1.705, 7.438, 8.145], [9.791, 3.136, 2.982], [6.238, 10.138, 7.873], [10.564, 6.111, 8.868], [7.719, 12.037, 8.56], [2.727, 6.88, 0.518], [1.824, 9.41, 4.02], [4.612, 5.246, 0.717], [4.134, 8.755, 1.374], [7.043, 10.433, 3.451], [12.444, 6.348, 7.212], [0.361, 7.549, 3.306], [12.03, 8.734, 6.576], [12.068, 8.877, 4.084], [9.841, 6.642, 12.551], [7.69, 3.481, 0.021], [10.423, 11.018, 1.459], [8.461, 4.942, 1.899]], "Ge": [[4.401, 1.785, 5.456], [11.354, 6.786, 0.921], [9.62, 4.176, 12.283], [13.588, 13.523, 0.678], [2.896, 7.175, 11.669], [6.115, 12.298, 4.858], [8.197, 12.575, 6.197], [2.876, 0.454, 11.709], [4.896, 7.522, 10.233], [4.665, 4.343, 12.003]], "Te": [[8.801, 8.046, 8.33], [1.412, 1.851, 13.3], [5.434, 0.66, 3.354], [4.074, 8.047, 3.94], [8.959, 1.481, 1.079], [11.963, 3.194, 12.867], [6.563, 5.56, 10.622], [4.271, 7.269, 7.686], [0.955, 9.574, 6.655], [5.954, 1.465, 7.542], [5.233, 1.736, 11.558], [0.164, 2.124, 9.1], [5.619, 9.995, 10.458], [1.395, 8.822, 10.377], [13.184, 11.955, 9.674], [12.603, 4.552, 1.545], [9.747, 10.496, 9.246], [12.214, 12.639, 6.514], [13.355, 8.495, 0.875], [9.91, 0.517, 10.124], [11.856, 6.991, 10.953], [2.165, 0.439, 5.68], [2.277, 4.772, 10.953], [2.234, 3.743, 3.339], [9.018, 9.816, 13.215], [11.375, 4.762, 5.375], [1.988, 4.125, 7.054], [10.072, 0.711, 5.902], [7.341, 6.261, 5.333], [3.188, 11.679, 12.652], [12.987, 11.99, 3.89], [9.284, 3.192, 9.869], [12.639, 10.696, 12.11], [7.017, 11.683, 13.535], [1.705, 11.713, 1.363], [6.203, 7.333, 0.572], [9.057, 10.331, 5.111], [10.024, 7.515, 3.072], [12.696, 0.959, 2.881], [4.33, 11.5, 6.588]]}}, "structure_relaxed_by_dft": {"cubic_cell_side_angstrom": 13.635, "positions_angstrom": {"As": [[8.344, 12.37, 2.215], [11.726, 12.705, 13.618], [7.968, 2.804, 4.771], [8.968, 4.604, 6.247], [3.614, 2.572, 8.976], [12.06, 0.58, 11.188], [0.553, 2.026, 5.054], [6.627, 4.463, 3.459], [2.007, 0.661, 9.346], [3.813, 3.881, 5.218], [1.544, 7.558, 8.421], [9.811, 3.114, 3.098], [6.392, 10.008, 7.99], [10.564, 6.131, 8.769], [7.862, 11.892, 8.681], [2.93, 6.847, 0.521], [2.192, 9.156, 4.115], [4.854, 5.272, 0.549], [4.485, 8.577, 1.391], [7.188, 10.469, 3.301], [12.412, 6.279, 7.118], [0.594, 7.675, 3.247], [11.822, 8.611, 6.487], [12.252, 8.884, 4.037], [9.971, 7.086, 12.367], [8.09, 3.664, 13.579], [10.201, 10.987, 1.215], [8.613, 4.986, 2.0]], "Ge": [[4.248, 1.472, 5.452], [11.502, 7.064, 0.732], [9.921, 4.592, 12.169], [0.296, 13.508, 0.995], [3.003, 7.142, 11.716], [6.239, 12.175, 4.84], [8.238, 12.361, 6.292], [2.843, 0.662, 11.723], [4.929, 7.418, 10.21], [4.705, 4.249, 11.916]], "Te": [[8.491, 7.648, 8.244], [1.426, 1.921, 13.458], [5.611, 0.631, 3.4], [4.081, 7.427, 3.76], [9.442, 1.656, 0.919], [12.323, 3.718, 12.568], [6.522, 5.367, 10.379], [4.086, 7.334, 7.706], [0.455, 9.696, 7.272], [5.615, 1.463, 7.649], [5.285, 1.699, 11.929], [13.482, 2.168, 9.418], [5.725, 9.876, 10.526], [1.579, 8.983, 10.594], [12.303, 12.114, 9.652], [12.362, 4.705, 1.475], [9.836, 10.149, 8.98], [12.169, 12.395, 6.279], [13.539, 8.713, 0.65], [9.408, 0.925, 11.072], [11.96, 7.335, 10.66], [2.119, 13.607, 5.6], [2.213, 4.716, 11.162], [1.943, 3.564, 3.441], [8.983, 10.824, 12.538], [11.432, 4.674, 5.277], [2.075, 3.808, 7.184], [10.062, 0.544, 5.97], [7.328, 6.354, 5.181], [2.873, 11.787, 12.516], [12.471, 11.552, 3.591], [9.735, 3.429, 9.801], [12.293, 10.572, 12.23], [6.74, 12.079, 0.181], [2.349, 11.988, 1.558], [6.458, 7.321, 0.151], [8.822, 10.022, 5.304], [10.145, 7.734, 2.912], [12.695, 1.074, 2.955], [4.472, 11.142, 6.47]]}}, "run_times": ["a learned potential's quench at 0.5 K/ps in LAMMPS, 4 melts to a run, 4 runs (400 atoms): 5,822 to 5,926 s each on 4 vCPUs (AMD EPYC).", "a learned potential's quench of 6 small cells in LAMMPS (78 atoms): 181 s on 4 vCPUs (AMD EPYC).", "r²SCAN-D3 relaxation, 6 runs (78 to 83 atoms): 235 to 679 s each on 16 vCPUs (Intel Xeon).", "r²SCAN-D3 single point, 6 runs (78 to 83 atoms): 12 to 25 s each on 16 vCPUs (Intel Xeon).", "HSE06 single point, 6 runs (78 to 83 atoms): 36 to 82 s each on 16 vCPUs (Intel Xeon)."]}